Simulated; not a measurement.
{"series": "Local modes of H_i–H_i in litharge-type SnO, by charge", "what_changes": "the charge", "about": "These values are gathered from the members' own records, and the series may have further members that aren't given here. A pair of members is compared in the methods that have both. The methods disagree on it if two put it in opposite orders, each by more than any stated margin, and it's otherwise too close to tell if one is within that margin. Signs are counted likewise. A percentage is null where the mean size is within the margin. Agreement between methods doesn't show that they're right.", "quantities": [{"quantity": "the harmonic wavenumber of the highest local vibrational mode of the defect's light atoms and their neighbours, in cm⁻¹", "methods_and_checks": ["Plane-wave PAW DFT in VASP, by finite displacements, in cells of 64 to 224 sites. Each method relaxes the defect itself, on one fixed lattice. A mode counts as local only outside the host's phonon bands, so a defect with none may still vibrate faster than one whose mode lies in a gap between them. Another method's value is for the mode that is highest in r²SCAN, though it may not be that method's own highest. It's r²SCAN's value times their ratio, which may be from a smaller cell or fewer k-points. A small v is a vacancy. For modes of H, r²SCAN passed a check against 43 measured lines, mostly stretches, in Si, Ge, III–V and II–VI compounds and oxides. Taking the anharmonic fundamental where one is given, it was 3.3% off on average and 12% at worst, and its changes between defects in one host were 15% off, with the right sign in all 61 that were over 3%. Ten of those stretches have only a harmonic value, which was 5% too high on average. With the same anharmonic shifts, HSE06 was about 4% off (mostly too high), PBEsol 6% (mostly too low) and RPBE 3%."], "members": [{"member": "0", "note": "In r²SCAN it lies 660% above the host's phonon bands. The light atom with the largest share is H (53%), which is nearest to H at 0.75 Å.", "r²SCAN": 4066.0, "HSE06": 4119.0, "PBEsol": 3808.0, "RPBE": 4041.0}, {"member": "+2", "note": "In r²SCAN it lies 533% above the host's phonon bands. The light atom with the largest share is H (94%), which is nearest to O at 0.98 Å. Its form may be metastable in r²SCAN.", "r²SCAN": 3384.0, "HSE06": 3491.0, "PBEsol": 3231.0, "RPBE": 3334.0}], "agreement": {"margin": 10.0, "all methods": {"on_each_member's_sign": {"agree": 2, "disagree": 0}, "on_each_pair's_order": {"agree": 1, "disagree": 0}}, "HSE06 against r²SCAN": {"on_each_member's_sign": {"agree": 2, "disagree": 0}, "on_each_pair's_order": {"agree": 1, "disagree": 0}, "mean_difference": 80.0, "mean_absolute_difference_as_percent_of_the_mean_size": 2.1, "mean_absolute_difference_in_changes_between_members_as_percent_of_their_mean_size": 7.9}, "PBEsol against r²SCAN": {"on_each_member's_sign": {"agree": 2, "disagree": 0}, "on_each_pair's_order": {"agree": 1, "disagree": 0}, "mean_difference": -206.0, "mean_absolute_difference_as_percent_of_the_mean_size": 5.5, "mean_absolute_difference_in_changes_between_members_as_percent_of_their_mean_size": 15.4}, "RPBE against r²SCAN": {"on_each_member's_sign": {"agree": 2, "disagree": 0}, "on_each_pair's_order": {"agree": 1, "disagree": 0}, "mean_difference": -37.5, "mean_absolute_difference_as_percent_of_the_mean_size": 1.0, "mean_absolute_difference_in_changes_between_members_as_percent_of_their_mean_size": 3.7}}}]}